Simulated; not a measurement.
{"material": "Pm-3m PdCu₃(100) on Pa-3 RuS₂(100)", "family": "metals on semiconductors and insulators", "design": {"substrate": "RuS2", "film": "PdCu3", "fit": 1}, "method": "One abrupt interface between two stoichiometric slabs in vacuum, at 0 K, with the film strained to the substrate. Indices are on the axes of each space group's standard setting. Each crystal was relaxed beforehand in r²SCAN+rVV10 in VASP. The learned potential PET-MAD ranked its faces and endings, and with D3 chose the arrangement, and but for magnetic metals and some other magnets set the film's thinning and inner displacements and each slab's far face, which DFT holds as they are. r²SCAN+rVV10 in our DFT code (PAW, 480 eV, dipole correction) relaxed up to 6 Å on each side of the interface, and the same atoms of each slab alone, for up to three pairs of endings. The values are those of the pair with the highest work of separation less the cost of its two cuts, which is the potential's less what the bare slabs gain in DFT. Band edges are those of the unstrained bulk crystals in HSE06, plus any spin–orbit shift from r²SCAN in VASP, lined up by the atoms' potentials in each slab's middle, and followed to the interface along any field there.", "check_against_measurements": {"summary": "The barriers were compared with published measurements on 249 pairs, whatever face was measured and with a pair's two barriers related by its measured gap, and were 0.45 eV off for electrons and 0.53 for holes (root mean square), with the largest misses on wide gaps. Their differences between two substrates under one metal beat predicting none, though for electrons only narrowly without the gaps of over 5 eV, but those between two metals on one substrate didn't: they were 0.44 eV off against 0.38, though 70% of those measured at 0.2 eV or more had the right sign. The works were compared with those of 62 pairs, mostly from liquid drops on ceramics or glass and then raised by 28% (the median by which the solid metals' calculated surface energies exceed their liquids' measured surface tensions), and were 0.76 J/m² too high on average, most of all on nitrides, SiC and diamond, and their differences were worse than predicting none (1.04 against 0.54 J/m²). The dipole is unchecked. Where two metals' barriers were calculated to differ by 0.65 eV or more, the measured difference was typically a third of that, so a ranking of metals is the calculation's, and may not hold in real contacts. The 25 electron barriers that were calculated at 0.6 eV or less, with 1.5 eV or more for holes, were 0.5 eV too low on average. About a fifth of the library was added after this comparison: most of its magnets, ordered alloys and semimetals, every crystal of over 24 atoms, and those with Pr, Nd or a noble gas. Eleven electron barriers with those metals, seven of them Cr's, were then 0.77 eV off, or 0.43 without Cr on BN, which was 2.2 eV too low. Three more were stopped unfinished.", "properties": {"electron barrier": {"bar": "missed, with an error in a change of substrate of 0.63 eV, against a bar of 0.40 and 1.31 for predicting no change", "least_change_taken_as_resolved": "0.65 eV"}, "hole barrier": {"bar": "missed, with an error in a change of substrate of 0.80 eV, against a bar of 0.40 and 1.71 for predicting no change", "least_change_taken_as_resolved": "0.8 eV"}}, "failed": {"a barrier's change between two metals on one substrate": "an error of 0.44 eV, against a bar of 0.40 and 0.38 for predicting no change", "work of separation": "an error in a change of 1.04 J/m², against a bar of 0.45 and 0.54 for predicting no change"}}, "known_limit": "Against measurements of liquid metals on crystals with a gap, this method's works of separation did worse than predicting no change. They are those of ideal, clean faces, and can be many times the measured ones, above all on diamond, SiC and nitrides.", "warnings": ["Nothing tests how far the two crystals would react in time, or whether this interface could be grown. Other faces, endings or oxygen contents can give very different values."], "caution": "Some of these results are doubtful; see the notes after them.", "substrate": {"formula": "RuS2", "space_group": "Pa-3", "lattice_lengths_A": [5.618, 5.618, 5.618], "face": "(100)", "cells_in_the_ending": 1, "outer_planes_before_relaxing": "S₂, Ru₂ at 0.6 Å, S₂ at 1.3 Å, S₂ at 2.8 Å", "on_the_relaxed_bare_face": "each element's outermost atom lies at a depth of 0.0 Å for S and 0.7 Å for Ru", "hse06_gap_eV": 1.75, "r2scan_rvv10_gap_without_spin_orbit_coupling_eV": 0.89, "spin_orbit_coupling_included": true, "bare_ionisation_energy_eV": 6.11, "bare_electron_affinity_eV": 4.36}, "film": {"formula": "PdCu3", "space_group": "Pm-3m", "lattice_lengths_A": [3.665, 3.665, 3.665], "face": "(100)", "cells_in_the_ending": 1, "outer_planes_before_relaxing": "Cu₂, PdCu at 1.8 Å", "on_the_relaxed_bare_face": "each element's outermost atom lies at a depth of 0.0 Å for Cu and 1.8 Å for Pd", "note": "The lattice lengths are the unstrained crystal's, and the bare levels the strained film's.", "bare_work_function_eV": 4.77}, "fit": "5 cells of PdCu₃(100) on 2 of RuS₂(100), with [02-1] along [011], in 63.1 Å² and 176 atoms; the film is strained by −3.1% and −3.1% in the plane and +3.6% along its normal", "values": {"electron_barrier_eV": 0.17, "hole_barrier_eV": 1.58, "work_of_separation_J_per_m2": 2.1, "shortest_distance_across_A": 2.26, "interface_dipole_eV": 0.24}, "standard_errors": {"electron_barrier_eV": 0.2, "hole_barrier_eV": 0.2, "interface_dipole_eV": 0.2}, "definitions": {"electron_barrier_eV": "The substrate's conduction edge less the Fermi level.", "hole_barrier_eV": "The Fermi level less the substrate's valence edge.", "work_of_separation_J_per_m2": "The energy to part the interface into two relaxed slabs, with the film still strained.", "shortest_distance_across_A": "The shortest distance between an atom of the substrate and one of the film.", "interface_dipole_eV": "How far joining raises the film's levels against the substrate's, from where a common vacuum level puts them.", "standard_errors": "Rough allowances for tied endings, a field in a slab, charge in r²SCAN's bands or a semimetal's gap on the k-mesh. They aren't statistical, and leave out the method's own error."}, "search": ["the learned potential PET-MAD, with D3's dispersion, relaxed 32 placings of 2 pairs of endings, and has a work of separation of 2.24 J/m² for this one", "RuS₂ ends, before relaxing and in one cell of its face, in S₂, Ru₂ at 0.6 Å, S₂ at 1.3 Å, S₂ at 2.8 Å", "PdCu₃ ends, before relaxing and in one cell of its face, in Cu₂, PdCu at 1.8 Å"], "other_endings": ["in the same DFT with PdCu₃ ending in PdCu, Cu₂ at 1.8 Å, which ranks 0.07 J/m² behind: electron barrier 0.27 eV, hole barrier 1.48 eV, dipole +0.36 eV and work of separation 2.02 J/m², with a bare work function of 4.99 eV for PdCu₃ and Cu–S nearest across (its joined cell's furthest atom, of Cu, moved 0.11 Å; less sure, for charge in r²SCAN's own bands)"], "bonding": "shortest distance across 2.26 Å (Cu–S, the film's atom first); contacts within 1.17 times their covalent radii and 0.7 Å of both atoms' shortest: Cu–S 12.7 per nm² at 2.26–2.42 Å, Cu–Ru 12.7 per nm² at 2.69–2.93 Å", "structure": {"cell_A": [[5.618, 5.618, 0.0], [-5.618, 5.618, 0.0], [0.0, 0.0, 50.4]], "symbols": "S S Ru Ru S S S S Ru Ru S S S S Ru Ru S S S S Ru Ru S S S S Ru Ru S S S S Ru Ru S S S S Ru Ru S S S S Ru Ru S S S S Ru Ru S S S S Ru Ru S S S S Ru Ru S S S S Ru Ru S S S S Ru Ru S S S S Ru Ru S S S S Ru Ru S S S S Ru Ru S S Pd Cu Cu Cu Pd Cu Cu Cu Pd Cu Cu Cu Pd Cu Cu Cu Pd Cu Cu Cu Pd Cu Cu Cu Pd Cu Cu Cu Pd Cu Cu Cu Pd Cu Cu Cu Pd Cu Cu Cu Pd Cu Cu Cu Pd Cu Cu Cu Pd Cu Cu Cu Pd Cu Cu Cu Pd Cu Cu Cu Pd Cu Cu Cu Pd Cu Cu Cu Pd Cu Cu Cu Pd Cu Cu Cu Pd Cu Cu Cu", "substrate_atoms": 96, "positions_from_the_learned_potential_A": [[-2.18, 8.99, 7.25], [-0.63, 6.18, 7.25], [-0.03, 2.7, 7.95], [-2.77, 5.5, 7.95], [-3.44, 7.72, 8.45], [0.63, 4.91, 8.45], [3.43, 4.97, 10.02], [-0.62, 7.77, 10.02], [5.61, 5.61, 10.66], [-2.79, 8.42, 10.66], [-3.45, 6.25, 11.3], [0.64, 3.44, 11.3], [3.44, 3.44, 12.84], [-0.63, 6.25, 12.84], [0.0, 2.81, 13.47], [-2.81, 5.62, 13.47], [2.18, 2.18, 14.1], [0.63, 4.99, 14.1], [3.44, 4.99, 15.65], [-0.63, 7.8, 15.65], [0.0, 0.0, 16.28], [2.81, 2.81, 16.28], [-3.44, 6.25, 16.91], [0.63, 3.44, 16.91], [3.44, 3.44, 18.46], [-0.63, 6.25, 18.46], [0.0, 2.81, 19.09], [-2.81, 5.62, 19.09], [2.18, 2.18, 19.72], [0.63, 4.99, 19.72], [3.44, 4.99, 21.27], [-0.63, 7.8, 21.27], [0.0, 0.0, 21.9], [2.81, 2.81, 21.9], [-3.44, 6.25, 22.53], [0.63, 3.44, 22.53], [-2.18, 9.05, 24.08], [-0.63, 6.24, 24.07], [0.0, 2.8, 24.72], [-2.82, 5.61, 24.73], [-3.44, 7.79, 25.35], [0.63, 4.97, 25.35], [3.47, 4.93, 26.89], [-0.67, 7.73, 26.86], [-0.01, 11.21, 27.48], [-2.81, 8.4, 27.47], [-3.51, 6.33, 28.09], [0.71, 3.51, 28.18], [-2.18, 3.38, 7.25], [4.99, 6.18, 7.25], [-0.03, 8.31, 7.95], [2.85, 5.5, 7.95], [2.18, 7.72, 8.45], [0.63, 10.53, 8.45], [-2.18, 4.97, 10.02], [-0.62, 2.16, 10.02], [-0.01, 5.61, 10.66], [-2.79, 2.8, 10.66], [2.17, 6.25, 11.3], [0.64, 9.06, 11.3], [-2.18, 3.44, 12.84], [-0.63, 0.63, 12.84], [0.0, 8.43, 13.47], [2.81, 5.62, 13.47], [2.18, 7.8, 14.1], [-4.99, 4.99, 14.1], [-2.18, 4.99, 15.65], [-0.63, 2.18, 15.65], [0.0, 5.62, 16.28], [2.81, 8.43, 16.28], [2.18, 6.25, 16.91], [0.63, 9.06, 16.91], [-2.18, 3.44, 18.46], [-0.63, 0.63, 18.46], [0.0, 8.43, 19.09], [2.81, 5.62, 19.09], [2.18, 7.8, 19.72], [-4.99, 4.99, 19.72], [-2.18, 4.99, 21.27], [-0.63, 2.18, 21.27], [0.0, 5.62, 21.9], [2.81, 8.43, 21.9], [2.18, 6.25, 22.53], [0.63, 9.06, 22.53], [-2.18, 3.44, 24.07], [4.98, 6.24, 24.07], [0.0, 8.42, 24.72], [2.8, 5.61, 24.72], [2.17, 7.79, 25.34], [0.63, 10.59, 25.35], [-2.14, 4.93, 26.89], [-0.68, 2.11, 26.86], [-0.01, 5.59, 27.47], [2.81, 8.4, 27.46], [2.1, 6.33, 28.09], [0.72, 9.12, 28.17], [0.41, 4.1, 43.15], [1.54, 1.86, 42.98], [2.1, 3.54, 41.23], [-0.15, 2.42, 41.23], [0.42, 4.1, 39.35], [1.54, 1.86, 39.34], [2.1, 3.54, 37.47], [-0.15, 2.42, 37.47], [0.42, 4.1, 35.57], [1.54, 1.86, 35.57], [2.1, 3.54, 33.7], [-0.16, 2.41, 33.7], [0.41, 4.11, 31.84], [1.53, 1.85, 31.85], [2.13, 3.54, 29.99], [-0.21, 2.41, 29.95], [-1.83, 8.6, 43.15], [-0.71, 6.35, 42.98], [-0.15, 8.04, 41.23], [-2.4, 6.91, 41.23], [-1.83, 8.6, 39.35], [-0.71, 6.35, 39.34], [-0.15, 8.04, 37.47], [-2.39, 6.91, 37.47], [-1.83, 8.6, 35.57], [-0.71, 6.35, 35.57], [-0.15, 8.04, 33.71], [-2.39, 6.92, 33.7], [-1.83, 8.61, 31.82], [-0.71, 6.36, 31.8], [-0.18, 8.04, 29.96], [-2.37, 6.93, 29.92], [-0.71, 0.73, 43.15], [0.41, 9.72, 42.98], [-4.64, 5.79, 41.23], [4.35, 4.67, 41.23], [-0.71, 0.73, 39.35], [0.42, 9.72, 39.34], [-4.64, 5.79, 37.47], [4.35, 4.66, 37.47], [-0.71, 0.73, 35.57], [0.42, 9.72, 35.57], [-4.64, 5.79, 33.7], [4.35, 4.67, 33.7], [-0.72, 0.73, 31.81], [0.42, 9.72, 31.84], [-4.66, 5.8, 29.98], [4.35, 4.67, 29.86], [-2.96, 5.23, 43.15], [-1.83, 2.98, 42.98], [-1.27, 4.67, 41.23], [-3.52, 3.54, 41.23], [-2.95, 5.23, 39.35], [-1.83, 2.98, 39.34], [-1.27, 4.66, 37.47], [-3.52, 3.54, 37.47], [-2.95, 5.23, 35.57], [-1.83, 2.98, 35.57], [-1.27, 4.67, 33.7], [-3.51, 3.55, 33.71], [-2.94, 5.23, 31.83], [-1.83, 2.98, 31.81], [-1.27, 4.69, 29.86], [-3.45, 3.53, 29.98], [1.54, 7.47, 43.15], [2.66, 5.23, 42.98], [3.22, 6.91, 41.23], [0.98, 5.79, 41.23], [1.54, 7.47, 39.35], [2.66, 5.23, 39.34], [3.22, 6.91, 37.47], [0.98, 5.79, 37.47], [1.54, 7.47, 35.57], [2.66, 5.23, 35.57], [3.23, 6.91, 33.7], [0.97, 5.79, 33.71], [1.54, 7.47, 31.86], [2.66, 5.23, 31.83], [3.24, 6.89, 29.93], [0.94, 5.81, 29.98]], "relaxed_positions_A": [[-2.18, 8.99, 7.25], [-0.63, 6.18, 7.25], [-0.03, 2.7, 7.95], [-2.77, 5.5, 7.95], [-3.44, 7.72, 8.45], [0.63, 4.91, 8.45], [3.43, 4.97, 10.02], [-0.62, 7.77, 10.02], [5.61, 5.61, 10.66], [-2.79, 8.42, 10.66], [-3.45, 6.25, 11.3], [0.64, 3.44, 11.3], [3.44, 3.44, 12.84], [-0.63, 6.25, 12.84], [0.0, 2.81, 13.47], [-2.81, 5.62, 13.47], [2.18, 2.18, 14.1], [0.63, 4.99, 14.1], [3.44, 4.99, 15.65], [-0.63, 7.8, 15.65], [0.0, 0.0, 16.28], [2.81, 2.81, 16.28], [-3.44, 6.25, 16.91], [0.63, 3.44, 16.91], [3.44, 3.44, 18.46], [-0.63, 6.25, 18.46], [0.0, 2.81, 19.09], [-2.81, 5.62, 19.09], [2.18, 2.18, 19.72], [0.63, 4.99, 19.72], [3.44, 4.99, 21.27], [-0.63, 7.8, 21.27], [0.0, 0.0, 21.9], [2.81, 2.81, 21.9], [-3.44, 6.25, 22.53], [0.63, 3.44, 22.53], [-2.18, 9.06, 24.07], [-0.64, 6.25, 24.07], [-0.01, 2.8, 24.71], [-2.82, 5.61, 24.72], [-3.45, 7.8, 25.34], [0.62, 4.98, 25.35], [3.45, 4.94, 26.91], [-0.67, 7.75, 26.87], [-0.02, 11.2, 27.49], [-2.81, 8.39, 27.48], [-3.5, 6.29, 28.07], [0.66, 3.45, 28.13], [-2.18, 3.38, 7.25], [4.99, 6.18, 7.25], [-0.03, 8.31, 7.95], [2.85, 5.5, 7.95], [2.18, 7.72, 8.45], [0.63, 10.53, 8.45], [-2.18, 4.97, 10.02], [-0.62, 2.16, 10.02], [-0.01, 5.61, 10.66], [-2.79, 2.8, 10.66], [2.17, 6.25, 11.3], [0.64, 9.06, 11.3], [-2.18, 3.44, 12.84], [-0.63, 0.63, 12.84], [0.0, 8.43, 13.47], [2.81, 5.62, 13.47], [2.18, 7.8, 14.1], [-4.99, 4.99, 14.1], [-2.18, 4.99, 15.65], [-0.63, 2.18, 15.65], [0.0, 5.62, 16.28], [2.81, 8.43, 16.28], [2.18, 6.25, 16.91], [0.63, 9.06, 16.91], [-2.18, 3.44, 18.46], [-0.63, 0.63, 18.46], [0.0, 8.43, 19.09], [2.81, 5.62, 19.09], [2.18, 7.8, 19.72], [-4.99, 4.99, 19.72], [-2.18, 4.99, 21.27], [-0.63, 2.18, 21.27], [0.0, 5.62, 21.9], [2.81, 8.43, 21.9], [2.18, 6.25, 22.53], [0.63, 9.06, 22.53], [-2.18, 3.44, 24.07], [4.98, 6.25, 24.07], [-0.01, 8.42, 24.71], [2.8, 5.61, 24.71], [2.17, 7.8, 25.33], [0.62, 10.6, 25.35], [-2.17, 4.94, 26.9], [-0.67, 2.13, 26.87], [-0.02, 5.58, 27.49], [2.8, 8.4, 27.46], [2.12, 6.29, 28.07], [0.67, 9.06, 28.11], [0.44, 4.1, 43.21], [1.56, 1.85, 43.04], [2.13, 3.54, 41.29], [-0.12, 2.42, 41.29], [0.44, 4.1, 39.4], [1.57, 1.85, 39.4], [2.13, 3.54, 37.53], [-0.12, 2.41, 37.53], [0.44, 4.1, 35.63], [1.57, 1.85, 35.63], [2.13, 3.54, 33.74], [-0.13, 2.41, 33.73], [0.43, 4.1, 31.85], [1.57, 1.85, 31.88], [2.15, 3.53, 29.99], [-0.15, 2.38, 29.95], [-1.81, 8.6, 43.21], [-0.68, 6.35, 43.04], [-0.12, 8.03, 41.29], [-2.37, 6.91, 41.29], [-1.8, 8.59, 39.4], [-0.68, 6.35, 39.4], [-0.12, 8.03, 37.53], [-2.37, 6.91, 37.53], [-1.8, 8.59, 35.63], [-0.68, 6.35, 35.63], [-0.13, 8.04, 33.74], [-2.36, 6.91, 33.73], [-1.81, 8.6, 31.82], [-0.67, 6.36, 31.81], [-0.13, 8.05, 29.97], [-2.31, 6.93, 29.9], [-0.68, 0.73, 43.21], [0.44, 9.72, 43.04], [-4.62, 5.79, 41.29], [4.37, 4.66, 41.29], [-0.68, 0.73, 39.4], [0.44, 9.72, 39.4], [-4.61, 5.79, 37.53], [4.38, 4.66, 37.53], [-0.68, 0.73, 35.63], [0.44, 9.72, 35.63], [-4.61, 5.78, 33.73], [4.37, 4.66, 33.74], [-0.69, 0.71, 31.81], [0.45, 9.72, 31.87], [-4.62, 5.78, 30.0], [4.37, 4.65, 29.87], [-2.93, 5.22, 43.21], [-1.81, 2.98, 43.04], [-1.25, 4.66, 41.29], [-3.49, 3.54, 41.29], [-2.93, 5.22, 39.4], [-1.8, 2.98, 39.4], [-1.24, 4.66, 37.53], [-3.49, 3.54, 37.53], [-2.93, 5.22, 35.63], [-1.8, 2.98, 35.63], [-1.24, 4.66, 33.74], [-3.48, 3.55, 33.74], [-2.91, 5.23, 31.83], [-1.8, 2.97, 31.82], [-1.24, 4.66, 29.87], [-3.43, 3.52, 29.99], [1.56, 7.47, 43.21], [2.69, 5.22, 43.04], [3.25, 6.91, 41.29], [1.0, 5.79, 41.29], [1.57, 7.47, 39.4], [2.69, 5.22, 39.4], [3.25, 6.91, 37.53], [1.0, 5.79, 37.53], [1.57, 7.47, 35.63], [2.69, 5.22, 35.63], [3.26, 6.9, 33.74], [1.0, 5.78, 33.74], [1.58, 7.48, 31.88], [2.69, 5.23, 31.85], [3.29, 6.89, 29.92], [0.98, 5.8, 30.01]], "largest_force_eV_per_A": 0.043}, "notes_on_the_results": {"warnings": ["The Fermi level has reached r²SCAN's own conduction band, whose carriers hold it back, so the barriers are less sure. The edges are read just behind the relaxed atoms."]}, "run_times": ["structure search with the learned potential PET-MAD and D3 (176 atoms): 415 s on 16 vCPUs (AMD EPYC).", "r²SCAN+rVV10 potentials and edges of a bulk crystal in our DFT code (12 atoms): 5 s on 16 vCPUs (AMD EPYC).", "HSE06 band edges of a bulk crystal in our DFT code (12 atoms): 9 s on 16 vCPUs (AMD EPYC).", "r²SCAN+rVV10 relaxation of a slab in our DFT code, 5 runs (80 to 176 atoms): 70 to 427 s each on 16 vCPUs (Intel Xeon).", "r²SCAN+rVV10 single point of a slab in our DFT code, 5 runs (80 to 176 atoms): 98 to 645 s each on 16 vCPUs (Intel Xeon)."]}